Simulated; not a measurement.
{"property": "segregation of a dopant, solute or vacancy to a planar fault", "host": "SiC", "host_structure": "zinc-blende", "fault": "antiphase boundary on (1 1 0)", "guest": "interstitial Li, at a charge of +1", "series": ["Interstitials at the antiphase boundary on (1 1 0) in zinc-blende SiC"], "definition": "A segregation energy is that of the cell with the guest at a site, less that with it at the reference, 7.0 Å from the fault's middle. A negative one means that the fault binds the guest. The two elements change places across the boundary, so that as built like atoms bond, as many of each. As the clean fault relaxed, its two sides moved 0.4 Å sideways from the ideal structure's. The cell has a uniform background of opposite charge, and no free carriers. The record is for this charge alone, which needn't be the stable one.", "method": "r²SCAN, with plane waves and PAW, in a fixed periodic cell of 352 sites, in which the faults lie 17 Å apart and the guest 10.7 Å from its images. The learned potential PET-MAD, which knows no charge, relaxed 46 starts, in the empty spheres and bonds near the fault and far from it. r²SCAN relaxed every atom from 23 starts, among them the potential's lowest forms, shaken and without symmetry. The plane waves faded out smoothly about a cutoff of 390 eV, with Gaussian smearing of 0.01 eV, and energies are taken to zero width. The k-mesh was 2×2×1, shifted off Γ. The DFT code's search for lower electronic states ran on each final structure, and included magnetic ones. HSE06 and PBEsol repeated the main sites as single points on r²SCAN's structures, at 390 and 390 eV. The structures were scaled by 1.000 for PBEsol, which brings the pure host to that functional's own volume. There is no spin–orbit coupling, and no vibration or temperature. Neighbours are listed out to 2.30 Å, or to 1.22 times the nearest one's distance if that is more.", "known_errors": "No segregation energy has been checked against a measurement. Wider or longer cells moved ten guests' energies by 0.003 eV (3%) on average, and at most by 0.019. A search with about three times the starts, and harder shakes, changed one of 32 cases drawn at random by over 0.01 eV: an interstitial H, by 0.08. None of those guests had a lone pair.", "segregation_energy_on_the_lowest_site_found_in_the_fault's_own_layers_eV": {"r2SCAN": 0.349, "HSE06": 0.39, "PBEsol": 0.391}, "agreement": "The methods agree on the sign. They span 0.042, or 11% of their mean size.", "lowest_site_near_the_fault": {"height_ang": -3.89, "segregation_energy_eV": {"r2SCAN": -0.036, "HSE06": -0.035, "PBEsol": -0.032}}, "sites": [{"height_ang": -0.61, "segregation_energy_eV": {"r2SCAN": 0.565}, "r2SCAN": {"neighbours_ang": "1 C at 1.885, 1 C at 2.016, 1 Si at 2.089, 2 Si at 2.122, 2 Si at 2.242", "gap_on_a_mesh_that_misses_the_band_edges_eV": 1.0}}, {"height_ang": -0.84, "segregation_energy_eV": {"r2SCAN": 0.349, "HSE06": 0.39, "PBEsol": 0.391}, "r2SCAN": {"neighbours_ang": "2 C at 1.874, 1 C at 1.917, 1 Si at 2.040, 2 C at 2.231, 1 Si at 2.231, 2 Si at 2.241, 1 Si at 2.295", "gap_on_a_mesh_that_misses_the_band_edges_eV": 0.98}}, {"height_ang": -2.34, "segregation_energy_eV": {"r2SCAN": 0.164}, "r2SCAN": {"neighbours_ang": "1 C at 1.887, 2 C at 1.896, 1 C at 1.924, 2 Si at 2.230, 1 Si at 2.257, 1 Si at 2.270, 2 Si at 2.279", "gap_on_a_mesh_that_misses_the_band_edges_eV": 0.99}}, {"height_ang": 2.37, "segregation_energy_eV": {"r2SCAN": 1.554}, "r2SCAN": {"neighbours_ang": "2 Si at 2.029, 1 Si at 2.037, 1 Si at 2.044, 3 C at 2.140, 1 C at 2.181, 2 C at 2.230", "gap_on_a_mesh_that_misses_the_band_edges_eV": 0.97}}, {"height_ang": 3.88, "segregation_energy_eV": {"r2SCAN": 1.349}, "r2SCAN": {"neighbours_ang": "2 Si at 2.038, 2 Si at 2.044, 2 C at 2.121, 1 C at 2.135, 3 C at 2.185", "gap_on_a_mesh_that_misses_the_band_edges_eV": 1.0}}, {"height_ang": -3.89, "segregation_energy_eV": {"r2SCAN": -0.036, "HSE06": -0.035, "PBEsol": -0.032}, "r2SCAN": {"neighbours_ang": "1 C at 1.866, 2 C at 1.889, 1 C at 1.899, 4 Si at 2.263, 2 Si at 2.285", "gap_on_a_mesh_that_misses_the_band_edges_eV": 1.0}}, {"height_ang": -5.44, "segregation_energy_eV": {"r2SCAN": 0.059}, "r2SCAN": {"neighbours_ang": "3 C at 1.889, 1 C at 1.903, 2 Si at 2.256, 4 Si at 2.265", "gap_on_a_mesh_that_misses_the_band_edges_eV": 1.01}}, {"height_ang": -6.97, "segregation_energy_eV": {"r2SCAN": 1.422}, "r2SCAN": {"neighbours_ang": "4 Si at 2.038, 1 C at 2.145, 2 C at 2.155, 2 C at 2.167, 1 C at 2.177", "gap_on_a_mesh_that_misses_the_band_edges_eV": 1.06}}, {"height_ang": 6.98, "role": "the reference", "stands_at_eV": 0.0, "r2SCAN": {"neighbours_ang": "3 C at 1.889, 1 C at 1.892, 4 Si at 2.265, 2 Si at 2.270", "gap_on_a_mesh_that_misses_the_band_edges_eV": 1.04}}], "clean_fault_r2SCAN": {"energy_mJ_per_m2": 2265, "expansion_along_the_normal_ang": 0.091, "volume_for_each_site_ang3": 10.39}, "perfect_crystal_r2SCAN": {"space_group": "F-43m (216)", "unstrained_cell_to_which_the_indices_refer": {"a_ang": 4.356, "b_ang": 4.356, "c_ang": 4.356, "alpha": 90.0, "beta": 90.0, "gamma": 90.0}, "bulk_modulus_at_fixed_shape_and_sites_GPa": 227, "unstrained_gap_eV": 1.72}, "structures_r2SCAN": {"about": "The atoms are those nearest the guest, in Å from it, with z along the fault's normal.", "cell_ang": [[6.161, -8.713, 0.0], [6.161, 8.713, 0.0], [0.0, 0.0, 34.066]], "at_a_height_of_-0.84_ang": ["Li 0.000 0.000 0.000", "C -1.546 1.056 0.086", "C 1.546 1.056 0.085", "C 0.000 -1.141 -1.540", "Si 0.000 -0.835 1.862", "C -1.527 0.324 1.593", "Si 0.000 2.231 -0.039", "C 1.527 0.324 1.593", "Si -1.606 -0.065 -1.561", "Si 1.606 -0.065 -1.561", "Si 0.000 -2.295 -0.009"], "at_the_reference": ["Li 0.000 0.000 0.000", "C 0.000 -1.094 -1.536", "C -1.543 1.091 -0.003", "C 1.542 1.091 -0.003", "C 0.000 -1.092 1.544", "Si 0.000 -2.262 0.003", "Si 0.000 2.265 0.004", "Si -1.599 0.000 1.606", "Si 1.599 0.000 1.606", "Si -1.598 -0.002 -1.613", "Si 1.598 -0.002 -1.613"]}, "run_times": ["r²SCAN relaxation of the perfect crystal, in the DFT code (2 atoms): 8 s on 8 vCPUs (AMD EPYC).", "a search of a boundary's structures on the learned potential PET-MAD (44 atoms): 53 s on 16 vCPUs (Intel Xeon).", "r²SCAN relaxation of a fault, with single points of it and of the perfect crystal, in the DFT code (44 atoms): 201 s on 16 vCPUs (AMD EPYC).", "a search of a guest's sites and forms on the learned potential PET-MAD (352 atoms): 558 s on 16 vCPUs (AMD EPYC).", "r²SCAN runs of the wide cell without a guest, in the DFT code, 2 runs (352 atoms): 33 to 88 s each on 16 vCPUs (AMD EPYC, AMD EPYC 9755).", "r²SCAN relaxation and single point of a guest at one site, in the DFT code, 23 runs (353 atoms): 371 to 2,345 s each on 16 vCPUs (AMD EPYC, Intel Xeon, Intel Xeon 6975P-C).", "HSE06 single points on r²SCAN's structures, in the DFT code (353 atoms): 66 s on one H100.", "PBEsol search for the perfect crystal's volume, in the DFT code (2 atoms): 3 s on 8 vCPUs (AMD EPYC).", "PBEsol single points on r²SCAN's structures, in the DFT code, 3 runs (353 atoms): 291 to 681 s each on 16 vCPUs (Intel Xeon, Intel Xeon 6975P-C)."]}